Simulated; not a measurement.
{"series": "Defects on a site of O in wurtzite ZnO, at the charge -1", "what_changes": "the guest", "about": "These values are gathered from the members' own records, and the series may have further members that aren't given here. A pair of members is compared in the methods that have both. The methods disagree on it if two put it in opposite orders, each by more than any stated margin, and it's otherwise too close to tell if one is within that margin. Signs are counted likewise. A percentage is null where the mean size is within the margin. Agreement between methods doesn't show that they're right.", "quantities": [{"quantity": "the relaxation volume with the Fermi level tied to the valence band's edge, in Å³", "methods_and_checks": ["Plane-wave PAW DFT, from supercells' stresses, with each method on its own lattice. Against measurements, and as a share of their mean size, HSE06 missed the volumes of 12 dopants in Si, Ge, GaAs and diamond by 20% on average, the pressure shifts of 16 levels in Si, Ge, GaAs and InP by 19%, and the traceless dipoles of 6 defects in Si and diamond by 26%, with every clear sign right. Most of those levels' shifts are largely the band's own. No other host was checked, and so no oxide or nitride."], "members": [{"member": "As on a site of O", "HSE06": 16.4, "DD-r²SCAN": 15.7, "r²SCAN": 15.1}, {"member": "C on a site of O", "HSE06": 3.0, "DD-r²SCAN": 2.8, "r²SCAN": 1.9}, {"member": "N on a site of O", "HSE06": 0.8, "DD-r²SCAN": 0.7, "r²SCAN": 0.1}, {"member": "P on a site of O", "HSE06": 13.9, "DD-r²SCAN": 13.3, "r²SCAN": 12.6}], "agreement": {"margin": 0.7, "all methods": {"on_each_member's_sign": {"agree": 3, "disagree": 0, "too_close_to_tell": 1}, "on_each_pair's_order": {"agree": 6, "disagree": 0}}, "DD-r²SCAN against HSE06": {"on_each_member's_sign": {"agree": 3, "disagree": 0, "too_close_to_tell": 1}, "on_each_pair's_order": {"agree": 6, "disagree": 0}, "mean_difference": -0.4, "mean_absolute_difference_as_percent_of_the_mean_size": 4.7, "mean_absolute_difference_in_changes_between_members_as_percent_of_their_mean_size": 3.8}, "r²SCAN against HSE06": {"on_each_member's_sign": {"agree": 3, "disagree": 0, "too_close_to_tell": 1}, "on_each_pair's_order": {"agree": 6, "disagree": 0}, "mean_difference": -1.1, "mean_absolute_difference_as_percent_of_the_mean_size": 12.9, "mean_absolute_difference_in_changes_between_members_as_percent_of_their_mean_size": 3.5}}}]}